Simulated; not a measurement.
{"subject": "Diffusion of Cu's own atoms along the coincidence interface of Cu(111) with two sheets of graphene", "series": ["Solutes and the host's own atoms diffusing along the coincidence interface of Cu(111) with two sheets of graphene, in which the moving element changes", "Diffusion of the host's own atoms along interfaces of Cu (fcc), in which the liner or cap changes"], "method": "Plane-wave PAW r²SCAN+rVV10, at a cutoff of 450 eV, with no spin–orbit coupling, zero-point energy, tunnelling or entropy. The periodic cell has 136 sites and one defect, 8.7 Å from its images. Its size is fixed, as are the atoms at its second interface, 15.5 Å away through the Cu and 6.6 Å on the other side. The sheets were kept from sliding as a whole. The perfect crystal's cell has 108 sites, and meshes that are about as dense. A learned potential proposed the defect's forms and the hops between them, some of several atoms at once, from 4.5 Å into the Cu, where heights are negative, to 1.0 Å beyond the interface. An optimiser of ours then relaxed on r²SCAN+rVV10's forces the forms that might be lowest, and the forms and saddles of the lowest routes, aiming at 0.03 eV/Å, on 6 k-points and with a Gaussian smearing of 0.25 eV. Those runs had no spin. Hops in which atoms pass from site to site in a ring round the cell were left out. Each relaxed hop was traced from end to end, in steps that move no atom by more than about 1 Å, so a short one may have no points but its ends and its top. No frequencies were calculated. Each energy is a single point on 36 k-points, with a search for lower electronic states, extrapolated from a smearing of 0.15 eV. There the program solves a few k-points and interpolates to the rest, and the search's trials take a coarser mesh. The other methods are such single points on r²SCAN+rVV10's deciding structures, on 36 k-points, scaled to their own volume of Cu: rev-vdW-DF2 (390 eV, lengths × 1.0138) and RPBE+D4 (390 eV, lengths × 0.998). Lengths, charges and moments are r²SCAN+rVV10's. A route is a chain of hops that carries the defect on without end, at least partly along the named direction, and its migration barrier is its highest point over that defect's lowest form. An activation energy adds the cost of forming that defect, with the host's atoms taken from or given to the perfect crystal.", "known_errors": "In random cases without a gap, a second search, twice as hard and on another potential, changed the easiest direction's value by 0.03 eV on average (2% of the mean value), and by over 0.1 eV in 4 of 32, and the other direction's by 0.02 eV on average (1% of the mean value), and by over 0.1 eV in 3 of 32. In tests, mostly of metals' grain boundaries, a new search in a cell of about twice the area changed the easiest direction's value by 0.15 eV on average (8% of the mean value), and by over 0.1 eV in 7 of 12, and the other direction's by 0.13 eV on average (6% of the mean value), and by over 0.1 eV in 3 of 11. One ordered boundary or interface at 0 K isn't a real one, which is more disordered and has many routes.", "lab_check": "This sort missed its lab check, of activation energies along wires' interfaces. Differences between liners or caps were off by 0.39 eV, or 128% of their measured size. Real liners and caps are often amorphous, and ours are crystals.", "clean_interface": {"method": "r²SCAN+rVV10", "surface_cells_of_wire_and_partner": [12, 13], "angle_between_their_shortest_lattice_vectors_deg": 16.1, "wire_strain_percent": 0, "partner_principal_strains_percent": [-1.5, -1.5], "wire_thickness_A": 15.5, "partner_thickness_A": 6.6, "wire_atoms_in_a_full_layer": 12, "wire_atoms_added_at_the_interface": 0, "wires_outer_layers": [{"atoms": 12, "spacing_from_the_partners_first_layer_A": 3.26}], "pairs_across_the_interface": {"Cu-C": {"shortest_A": 3.28}}, "work_of_separation_J_m2": 0.49, "work_of_parting_one_layer_within_the_wire_J_m2": 3.25, "found_by": "learned potentials' searches over translations and the number of the wire's atoms, with the lowest forms relaxed in r²SCAN+rVV10. The orientation and termination were chosen, and the interface was kept sharp."}, "doubts": ["Some of these results are doubtful; see the notes after them."], "in_the_perfect_crystal": [{"defect": "the Cu vacancy", "searched": {"PET-MAD": {"starts": 5, "forms": 1, "paths": 1}, "r²SCAN+rVV10": {"forms": 1, "paths": 1}}, "forms": [{"form": "A", "emptiest_Cu_site_before_it_was_emptied": {"neighbours_A": {"Cu": [2.52, 2.52, 2.52, 2.52, 2.52, 2.52, 2.52, 2.52, 2.52, 2.52, 2.52, 2.52]}, "next_atom_beyond_those_A": 3.56, "Voronoi_volume_A3": 11.3}, "nearest_atom_to_that_site_now_A": 2.48, "over_the_lowest_form_eV": {"r²SCAN+rVV10": 0.0}}], "formation_energy_eV": {"r²SCAN+rVV10": 1.26, "rev-vdW-DF2": 1.12, "RPBE+D4": 1.71}, "main_hops": [{"hop": 1, "between_forms": ["A", "A"], "atoms_that_move_A": [["Cu", 2.46]], "Cu_at_the_top": {"neighbours_A": {"Cu": [2.32, 2.33, 2.33, 2.33, 2.7, 2.7, 2.7, 2.71]}, "next_atom_beyond_those_A": 3.29, "Voronoi_volume_A3": 14.1, "Bader_charge_e": 0.09}, "top_over_its_two_ends_eV": {"r²SCAN+rVV10": [0.83, 0.83]}, "top_over_the_lowest_form_eV": {"r²SCAN+rVV10": 0.83}}], "lowest_route_in_any_direction": {"hops_in_a_repeat": 1, "repeat_A": 2.52, "highest_hop": 1, "migration_barrier_eV": {"r²SCAN+rVV10": 0.83, "rev-vdW-DF2": 0.72, "RPBE+D4": 0.82}}}, {"defect": "the Cu interstitial", "searched": {"PET-MAD": {"starts": 36, "forms": 2, "paths": 501}, "r²SCAN+rVV10": {"forms": 1, "paths": 1, "further_tops_looked_at": 6}}, "forms": [{"form": "A", "Cu_atom_farthest_off_a_site": {"neighbours_A": {"Cu": [2.09, 2.22, 2.22, 2.22, 2.22, 2.49, 2.62, 2.62, 2.63, 2.63]}, "next_atom_beyond_those_A": 3.6, "Voronoi_volume_A3": 9.9, "from_the_nearest_Cu_site_A": 1.05, "Bader_charge_e": -0.12}, "host_atoms_well_off_their_sites": 2, "over_the_lowest_form_eV": {"r²SCAN+rVV10": 0.0}}], "formation_energy_eV": {"r²SCAN+rVV10": 3.66, "rev-vdW-DF2": 3.24, "RPBE+D4": 3.99}, "main_hops": [{"hop": 1, "between_forms": ["A", "A"], "atoms_that_move_A": [["Cu", 1.7], ["Cu", 1.7], ["Cu", 1.01], ["Cu", 1.01]], "Cu_at_the_top": {"neighbours_A": {"Cu": [2.13, 2.24, 2.28, 2.28, 2.33, 2.5, 2.5, 2.62, 2.62]}, "next_atom_beyond_those_A": 2.87, "Voronoi_volume_A3": 10.5, "Bader_charge_e": -0.07}, "top_over_its_two_ends_eV": {"r²SCAN+rVV10": [0.14, 0.14]}, "top_over_the_lowest_form_eV": {"r²SCAN+rVV10": 0.14}}], "lowest_route_in_any_direction": {"hops_in_a_repeat": 2, "repeat_A": 7.12, "highest_hop": 1, "migration_barrier_eV": {"r²SCAN+rVV10": 0.14, "rev-vdW-DF2": 0.12, "RPBE+D4": 0.16}}}], "at_the_interface": [{"defect": "the Cu vacancy", "searched": {"PET-MAD": {"starts": 40, "forms": 8, "paths": 48}, "r²SCAN+rVV10": {"forms": 8, "paths": 6, "further_tops_looked_at": 2}}, "forms": [{"form": "A", "emptiest_Cu_site_before_it_was_emptied": {"height_A": -1.63, "neighbours_A": {"Cu": [2.5, 2.5, 2.5, 2.52, 2.52, 2.52, 2.52, 2.52, 2.52]}, "next_atom_beyond_those_A": 3.43, "Voronoi_volume_A3": 14.2}, "nearest_atom_to_that_site_now_A": 2.43, "over_the_lowest_form_eV": {"r²SCAN+rVV10": 0.0}}, {"form": "B", "emptiest_Cu_site_before_it_was_emptied": {"height_A": -1.63, "neighbours_A": {"Cu": [2.5, 2.5, 2.5, 2.52, 2.52, 2.52, 2.52, 2.52, 2.52]}, "next_atom_beyond_those_A": 3.28, "Voronoi_volume_A3": 14.2}, "nearest_atom_to_that_site_now_A": 2.44, "over_the_lowest_form_eV": {"r²SCAN+rVV10": 0.01}}, {"form": "C", "emptiest_Cu_site_before_it_was_emptied": {"height_A": -3.66, "neighbours_A": {"Cu": [2.5, 2.5, 2.5, 2.51, 2.51, 2.51, 2.52, 2.52, 2.52, 2.52, 2.52, 2.52]}, "next_atom_beyond_those_A": 3.55, "Voronoi_volume_A3": 11.2}, "nearest_atom_to_that_site_now_A": 2.44, "over_the_lowest_form_eV": {"r²SCAN+rVV10": 0.15}}, {"form": "D", "emptiest_Cu_site_before_it_was_emptied": {"height_A": -3.66, "neighbours_A": {"Cu": [2.5, 2.5, 2.5, 2.51, 2.51, 2.51, 2.52, 2.52, 2.52, 2.52, 2.52, 2.52]}, "next_atom_beyond_those_A": 3.55, "Voronoi_volume_A3": 11.2}, "nearest_atom_to_that_site_now_A": 2.43, "over_the_lowest_form_eV": {"r²SCAN+rVV10": 0.15}}, {"form": "E", "emptiest_Cu_site_before_it_was_emptied": {"height_A": -3.66, "neighbours_A": {"Cu": [2.5, 2.5, 2.5, 2.51, 2.51, 2.51, 2.52, 2.52, 2.52, 2.52, 2.52, 2.52]}, "next_atom_beyond_those_A": 3.54, "Voronoi_volume_A3": 11.2}, "nearest_atom_to_that_site_now_A": 2.44, "over_the_lowest_form_eV": {"r²SCAN+rVV10": 0.16}}], "formation_energy_eV": {"r²SCAN+rVV10": 0.94, "rev-vdW-DF2": 0.82, "RPBE+D4": 1.16}, "main_hops": [{"hop": 1, "between_forms": ["A", "C"], "atoms_that_move_A": [["Cu", 2.39]], "Cu_at_the_top": {"height_A": -2.59, "neighbours_A": {"Cu": [2.34, 2.34, 2.34, 2.34, 2.7, 2.7, 2.7, 2.71]}, "next_atom_beyond_those_A": 3.26, "Voronoi_volume_A3": 15.2, "Bader_charge_e": 0.04}, "top_over_its_two_ends_eV": {"r²SCAN+rVV10": [0.63, 0.48]}, "top_over_the_lowest_form_eV": {"r²SCAN+rVV10": 0.63}}, {"hop": 2, "between_forms": ["B", "E"], "atoms_that_move_A": [["Cu", 2.39]], "Cu_at_the_top": {"height_A": -2.59, "neighbours_A": {"Cu": [2.34, 2.34, 2.34, 2.34, 2.7, 2.7, 2.7, 2.71]}, "next_atom_beyond_those_A": 3.26, "Voronoi_volume_A3": 15.1, "Bader_charge_e": 0.04}, "top_over_its_two_ends_eV": {"r²SCAN+rVV10": [0.63, 0.48]}, "top_over_the_lowest_form_eV": {"r²SCAN+rVV10": 0.63}}, {"hop": 3, "between_forms": ["B", "E"], "atoms_that_move_A": [["Cu", 2.38]], "Cu_at_the_top": {"height_A": -2.59, "neighbours_A": {"Cu": [2.34, 2.34, 2.34, 2.34, 2.7, 2.7, 2.7, 2.71]}, "next_atom_beyond_those_A": 3.26, "Voronoi_volume_A3": 15.1, "Bader_charge_e": 0.04}, "top_over_its_two_ends_eV": {"r²SCAN+rVV10": [0.63, 0.48]}, "top_over_the_lowest_form_eV": {"r²SCAN+rVV10": 0.64}}, {"hop": 4, "between_forms": ["B", "D"], "atoms_that_move_A": [["Cu", 2.39]], "Cu_at_the_top": {"height_A": -2.6, "neighbours_A": {"Cu": [2.34, 2.34, 2.34, 2.34, 2.7, 2.7, 2.71, 2.71]}, "next_atom_beyond_those_A": 3.26, "Voronoi_volume_A3": 15.1, "Bader_charge_e": 0.04}, "top_over_its_two_ends_eV": {"r²SCAN+rVV10": [0.64, 0.49]}, "top_over_the_lowest_form_eV": {"r²SCAN+rVV10": 0.65}}], "lowest_route_along_[-101]": {"hops_in_a_repeat": 8, "repeat_A": {"[-101]": 7.55, "[1-21]": 4.36}, "highest_hop": 4, "migration_barrier_eV": {"r²SCAN+rVV10": 0.65, "rev-vdW-DF2": 0.57, "RPBE+D4": 0.75}}, "lowest_route_along_[1-21]": {"hops_in_a_repeat": 8, "repeat_A": {"[-101]": 7.55, "[1-21]": 4.36}, "highest_hop": 4, "migration_barrier_eV": {"r²SCAN+rVV10": 0.65, "rev-vdW-DF2": 0.57, "RPBE+D4": 0.75}}}, {"defect": "the Cu interstitial", "searched": {"PET-MAD": {"starts": 120, "forms": 21, "paths": 1022}, "r²SCAN+rVV10": {"forms": 13, "paths": 3, "further_tops_looked_at": 22}}, "forms": [{"form": "A", "Cu_atom_farthest_off_a_site": {"height_A": 0.01, "neighbours_A": {"C": [2.3, 2.3, 2.3, 2.31, 2.31, 2.31], "Cu": [2.33, 2.33, 2.33]}, "next_atom_beyond_those_A": 3.29, "Voronoi_volume_A3": 13.0, "from_the_nearest_Cu_site_A": 2.18, "Bader_charge_e": 0.27}, "host_atoms_well_off_their_sites": 1, "over_the_lowest_form_eV": {"r²SCAN+rVV10": 0.0}}, {"form": "B", "Cu_atom_farthest_off_a_site": {"height_A": -0.06, "neighbours_A": {"C": [1.99, 2.35, 2.38, 2.4], "Cu": [2.31, 2.31, 2.31]}, "next_atom_beyond_those_A": 3.02, "Voronoi_volume_A3": 13.9, "from_the_nearest_Cu_site_A": 2.13, "Bader_charge_e": 0.25}, "host_atoms_well_off_their_sites": 1, "over_the_lowest_form_eV": {"r²SCAN+rVV10": 0.02}}, {"form": "C", "Cu_atom_farthest_off_a_site": {"height_A": -0.07, "neighbours_A": {"C": [1.99, 2.37, 2.38, 2.38], "Cu": [2.31, 2.31, 2.31]}, "next_atom_beyond_those_A": 3.05, "Voronoi_volume_A3": 13.9, "from_the_nearest_Cu_site_A": 2.13, "Bader_charge_e": 0.24}, "host_atoms_well_off_their_sites": 1, "over_the_lowest_form_eV": {"r²SCAN+rVV10": 0.03}}, {"form": "D", "Cu_atom_farthest_off_a_site": {"height_A": -0.03, "neighbours_A": {"C": [2.09, 2.1, 2.44, 2.45], "Cu": [2.3, 2.31, 2.35]}, "next_atom_beyond_those_A": 2.77, "Voronoi_volume_A3": 13.6, "from_the_nearest_Cu_site_A": 2.12, "Bader_charge_e": 0.26}, "host_atoms_well_off_their_sites": 1, "over_the_lowest_form_eV": {"r²SCAN+rVV10": 0.04}}, {"form": "E", "Cu_atom_farthest_off_a_site": {"height_A": -0.04, "neighbours_A": {"C": [2.03, 2.15, 2.41], "Cu": [2.3, 2.3, 2.34]}, "next_atom_beyond_those_A": 2.66, "Voronoi_volume_A3": 13.8, "from_the_nearest_Cu_site_A": 2.11, "Bader_charge_e": 0.26}, "host_atoms_well_off_their_sites": 1, "over_the_lowest_form_eV": {"r²SCAN+rVV10": 0.04}}, {"form": "F", "Cu_atom_farthest_off_a_site": {"height_A": -0.04, "neighbours_A": {"C": [2.02, 2.17, 2.39], "Cu": [2.29, 2.31, 2.33]}, "next_atom_beyond_those_A": 2.65, "Voronoi_volume_A3": 13.8, "from_the_nearest_Cu_site_A": 2.1, "Bader_charge_e": 0.26}, "host_atoms_well_off_their_sites": 1, "over_the_lowest_form_eV": {"r²SCAN+rVV10": 0.04}}], "formation_energy_eV": {"r²SCAN+rVV10": 0.97, "rev-vdW-DF2": 0.89, "RPBE+D4": 1.38}, "main_hops": [{"hop": 1, "between_forms": ["E", "C"], "atoms_that_move_A": [["Cu", 3.75]], "Cu_at_the_top": {"height_A": -0.05, "neighbours_A": {"C": [2.04, 2.19, 2.34], "Cu": [2.26, 2.27]}, "next_atom_beyond_those_A": 2.59, "Voronoi_volume_A3": 13.7, "Bader_charge_e": 0.25}, "top_over_its_two_ends_eV": {"r²SCAN+rVV10": [0.02, 0.03]}, "top_over_the_lowest_form_eV": {"r²SCAN+rVV10": 0.06}}, {"hop": 2, "between_forms": ["B", "F"], "atoms_that_move_A": [["Cu", 1.46]], "Cu_at_the_top": {"height_A": -0.06, "neighbours_A": {"C": [2.03, 2.16, 2.42], "Cu": [2.26, 2.27, 2.48]}, "next_atom_beyond_those_A": 2.67, "Voronoi_volume_A3": 13.7, "Bader_charge_e": 0.25}, "top_over_its_two_ends_eV": {"r²SCAN+rVV10": [0.04, 0.02]}, "top_over_the_lowest_form_eV": {"r²SCAN+rVV10": 0.06}}], "lowest_route_along_[-101]": {"hops_in_a_repeat": 6, "repeat_A": {"[-101]": 7.55, "[1-21]": 4.36}, "highest_hop": 2, "migration_barrier_eV": {"r²SCAN+rVV10": 0.06, "rev-vdW-DF2": 0.04, "RPBE+D4": 0.04}}, "lowest_route_along_[1-21]": {"hops_in_a_repeat": 6, "repeat_A": {"[-101]": 7.55, "[1-21]": 4.36}, "highest_hop": 2, "migration_barrier_eV": {"r²SCAN+rVV10": 0.06, "rev-vdW-DF2": 0.04, "RPBE+D4": 0.04}}}], "result": {"in the perfect crystal": {"carried_in_r²SCAN+rVV10_by": "the Cu vacancy", "activation_energy_eV": {"r²SCAN+rVV10": 2.09, "rev-vdW-DF2": 1.84, "RPBE+D4": 2.53}}, "along [-101]": {"carried_in_r²SCAN+rVV10_by": "the Cu interstitial", "activation_energy_eV": {"r²SCAN+rVV10": 1.03, "rev-vdW-DF2": 0.93, "RPBE+D4": 1.41}}, "along [1-21]": {"carried_in_r²SCAN+rVV10_by": "the Cu interstitial", "activation_energy_eV": {"r²SCAN+rVV10": 1.03, "rev-vdW-DF2": 0.93, "RPBE+D4": 1.41}}, "easiest_direction_less_the_perfect_crystal_eV": {"r²SCAN+rVV10": -1.06, "rev-vdW-DF2": -0.91, "RPBE+D4": -1.11}, "agreement": "The methods agree on the sign. In r²SCAN+rVV10, rev-vdW-DF2 and RPBE+D4 the activation energy is lower along the interface. They span 0.20 eV, or 18% of the largest.", "log10_rates": {"about": "The common logarithm of (kT/h) exp(−E/kT), per second, with that activation energy as E. The prefactor is assumed, and entropies and correlation are left out, so it may be off by a few powers of ten.", "at_100_C": {"easiest direction": {"r²SCAN+rVV10": -1.0, "rev-vdW-DF2": 0.3, "RPBE+D4": -6.2, "spread": 6.5}, "perfect crystal": {"r²SCAN+rVV10": -15.3, "rev-vdW-DF2": -12.0, "RPBE+D4": -21.3, "spread": 9.3}}, "at_400_C": {"easiest direction": {"r²SCAN+rVV10": 5.4, "rev-vdW-DF2": 6.2, "RPBE+D4": 2.6, "spread": 3.6}, "perfect crystal": {"r²SCAN+rVV10": -2.5, "rev-vdW-DF2": -0.6, "RPBE+D4": -5.8, "spread": 5.2}}}}, "structures": {"of": "the Cu interstitial, at the interface, relaxed in r²SCAN+rVV10", "cell_A": [[7.5521, 4.3602, 0.0], [-7.5521, 4.3602, 0.0], [0.0, 0.0, 22.0995]], "interface_at_z_A": 11.05, "symbols": "C C C C C C C C C C C C C C C C C C C C C C C C C C Cu Cu Cu Cu Cu Cu Cu Cu Cu Cu Cu Cu C C C C C C C C C C C C C C C C C C C C C C C C C C Cu Cu Cu Cu Cu Cu Cu Cu Cu Cu Cu Cu Cu Cu Cu Cu Cu Cu Cu Cu Cu Cu Cu Cu Cu Cu Cu Cu Cu Cu Cu Cu Cu Cu Cu Cu Cu Cu Cu Cu Cu Cu Cu Cu Cu Cu Cu Cu Cu Cu Cu Cu Cu Cu Cu Cu Cu Cu Cu Cu Cu Cu Cu Cu Cu Cu Cu Cu Cu Cu Cu Cu Cu", "lowest_form_A": [[5.22, 5.0, 16.0], [4.83, 3.66, 16.0], [2.9, 5.67, 15.99], [2.51, 4.33, 15.99], [3.48, 3.32, 15.99], [3.09, 1.98, 15.99], [0.57, 6.34, 15.98], [0.19, 5.0, 15.98], [1.15, 3.99, 15.98], [0.77, 2.65, 15.99], [1.73, 1.64, 15.99], [1.35, 0.3, 15.99], [5.8, 2.65, 15.99], [5.41, 1.31, 15.99], [6.38, 0.3, 15.98], [6.0, -1.04, 15.99], [6.96, -2.05, 15.99], [6.58, -3.39, 16.0], [7.54, 4.33, 15.99], [7.16, 2.98, 15.99], [4.06, 0.97, 15.99], [3.67, -0.37, 15.99], [4.64, -1.38, 15.99], [4.25, 6.0, 16.0], [2.32, -0.7, 15.99], [1.93, 6.67, 15.99], [3.96, 5.72, 19.25], [2.7, -0.82, 19.25], [0.18, 7.9, 19.25], [6.48, -3.0, 19.25], [5.22, -0.82, 19.25], [1.45, 1.36, 19.25], [0.19, 3.54, 19.26], [6.48, 1.36, 19.26], [3.96, 1.36, 19.25], [2.7, 3.54, 19.25], [1.44, 5.73, 19.26], [5.22, 3.54, 19.25], [5.21, 5.0, 12.75], [3.86, 4.66, 12.77], [2.89, 5.67, 12.8], [1.54, 5.34, 12.88], [3.47, 3.32, 12.77], [2.12, 2.98, 12.8], [0.57, 6.35, 12.88], [6.75, 1.65, 12.88], [1.15, 3.99, 12.88], [7.34, -0.71, 12.88], [1.72, 1.64, 12.76], [0.37, 1.31, 12.77], [5.79, 2.66, 12.81], [4.43, 2.32, 12.77], [6.36, 0.3, 12.88], [5.01, -0.03, 12.8], [6.95, -2.05, 12.8], [5.6, -2.38, 12.77], [7.54, 4.33, 12.77], [6.18, 4.0, 12.77], [4.05, 0.98, 12.76], [2.69, 0.64, 12.74], [4.63, -1.37, 12.77], [3.28, -1.71, 12.76], [2.31, -0.7, 12.76], [0.95, 7.69, 12.8], [5.22, 5.0, 21.27], [3.96, -1.54, 21.27], [1.44, 7.18, 21.27], [0.19, 0.64, 21.27], [6.48, -1.54, 21.27], [2.7, 0.64, 21.27], [1.44, 2.82, 21.27], [0.19, 5.0, 21.27], [5.22, 0.64, 21.27], [3.96, 2.82, 21.27], [2.7, 5.0, 21.27], [6.48, 2.82, 21.27], [6.48, 4.27, 1.21], [5.23, -2.27, 1.21], [2.71, 6.45, 1.21], [1.45, -0.09, 1.21], [0.19, 2.09, 1.21], [3.97, -0.09, 1.21], [2.7, 2.09, 1.21], [1.45, 4.27, 1.2], [6.48, -0.09, 1.2], [5.22, 2.09, 1.21], [3.96, 4.27, 1.21], [0.19, 6.45, 1.2], [0.19, 7.9, 3.24], [6.48, -3.01, 3.25], [3.97, 5.73, 3.25], [2.71, -0.81, 3.25], [1.45, 1.35, 3.25], [5.23, -0.82, 3.24], [3.96, 1.37, 3.25], [2.7, 3.54, 3.24], [0.19, 3.54, 3.24], [6.48, 1.36, 3.24], [5.22, 3.55, 3.25], [1.45, 5.72, 3.24], [1.46, 7.18, 5.28], [0.19, 0.62, 5.3], [5.22, 5.0, 5.32], [3.98, -1.54, 5.3], [2.71, 0.64, 5.32], [6.48, -1.56, 5.28], [5.22, 0.64, 5.28], [3.95, 2.82, 5.3], [1.45, 2.8, 5.28], [0.19, 5.0, 5.26], [6.47, 2.82, 5.28], [2.71, 5.0, 5.28], [2.73, 6.46, 7.31], [1.45, -0.11, 7.35], [6.48, 4.25, 7.35], [5.24, -2.26, 7.35], [3.98, -0.08, 7.35], [0.19, 2.07, 7.31], [6.48, -0.09, 7.28], [5.21, 2.1, 7.31], [2.69, 2.1, 7.35], [1.46, 4.27, 7.28], [0.19, 6.45, 7.28], [3.96, 4.28, 7.35], [3.98, 5.74, 9.37], [2.73, -0.81, 9.38], [0.19, 7.88, 9.39], [6.49, -3.02, 9.37], [5.25, -0.81, 9.38], [1.45, 1.34, 9.38], [0.19, 3.5, 9.27], [6.45, 1.38, 9.27], [3.95, 1.38, 9.38], [2.69, 3.56, 9.39], [0.19, 5.0, 11.06], [5.21, 3.55, 9.37], [1.49, 5.74, 9.27]], "top_of_the_easiest_route_A": [[5.22, 5.0, 16.0], [4.83, 3.66, 16.0], [2.9, 5.67, 15.99], [2.51, 4.33, 15.99], [3.48, 3.32, 15.99], [3.09, 1.98, 15.99], [0.57, 6.34, 15.98], [0.19, 5.0, 15.98], [1.15, 3.99, 15.98], [0.77, 2.65, 15.99], [1.73, 1.64, 15.99], [1.35, 0.3, 15.99], [5.8, 2.65, 15.99], [5.41, 1.31, 15.99], [6.38, 0.3, 15.98], [6.0, -1.04, 15.99], [6.96, -2.05, 15.99], [6.58, -3.39, 16.0], [7.54, 4.33, 15.99], [7.16, 2.98, 15.99], [4.06, 0.97, 15.99], [3.67, -0.37, 15.99], [4.64, -1.38, 15.99], [4.25, 6.0, 16.0], [2.32, -0.7, 15.99], [1.93, 6.67, 15.99], [3.96, 5.72, 19.25], [2.7, -0.82, 19.25], [0.18, 7.9, 19.25], [6.48, -3.0, 19.25], [5.22, -0.82, 19.25], [1.45, 1.36, 19.25], [0.19, 3.54, 19.26], [6.48, 1.36, 19.26], [3.96, 1.36, 19.25], [2.7, 3.54, 19.25], [1.44, 5.73, 19.26], [5.22, 3.54, 19.25], [5.23, 4.99, 12.92], [3.86, 4.66, 12.95], [2.89, 5.67, 12.88], [1.54, 5.33, 12.81], [3.48, 3.3, 12.89], [2.12, 2.97, 12.82], [0.58, 6.33, 12.77], [6.78, 1.63, 12.78], [1.16, 3.98, 12.79], [7.36, -0.71, 12.76], [1.74, 1.63, 12.76], [0.38, 1.3, 12.77], [5.81, 2.64, 12.86], [4.45, 2.3, 12.86], [6.39, 0.29, 12.76], [5.03, -0.04, 12.78], [6.97, -2.05, 12.79], [5.62, -2.38, 12.86], [7.55, 4.32, 12.79], [6.2, 3.98, 12.88], [4.06, 0.96, 12.79], [2.71, 0.63, 12.76], [4.65, -1.38, 12.82], [3.29, -1.72, 12.83], [2.32, -0.71, 12.76], [0.97, 7.67, 12.76], [5.22, 5.0, 21.27], [3.96, -1.54, 21.27], [1.44, 7.18, 21.27], [0.19, 0.64, 21.27], [6.48, -1.54, 21.27], [2.7, 0.64, 21.27], [1.45, 2.82, 21.27], [0.19, 5.0, 21.27], [5.22, 0.64, 21.27], [3.96, 2.82, 21.27], [2.7, 5.0, 21.27], [6.48, 2.82, 21.27], [6.48, 4.28, 1.2], [5.23, -2.27, 1.2], [2.71, 6.46, 1.2], [1.45, -0.08, 1.2], [0.19, 2.1, 1.21], [3.97, -0.09, 1.2], [2.71, 2.09, 1.2], [1.45, 4.28, 1.2], [6.49, -0.09, 1.2], [5.23, 2.09, 1.2], [3.97, 4.27, 1.2], [0.19, 6.46, 1.2], [0.19, 7.91, 3.24], [6.49, -2.99, 3.24], [3.96, 5.73, 3.23], [2.7, -0.81, 3.25], [1.46, 1.37, 3.25], [5.23, -0.82, 3.24], [3.97, 1.36, 3.24], [2.71, 3.55, 3.24], [0.2, 3.55, 3.25], [6.48, 1.36, 3.25], [5.22, 3.54, 3.23], [1.44, 5.73, 3.24], [1.43, 7.19, 5.28], [0.2, 0.65, 5.28], [5.23, 5.0, 5.25], [3.96, -1.54, 5.27], [2.71, 0.64, 5.3], [6.5, -1.54, 5.28], [5.23, 0.62, 5.28], [3.96, 2.81, 5.26], [1.45, 2.82, 5.31], [0.19, 5.0, 5.3], [6.48, 2.82, 5.27], [2.7, 5.0, 5.26], [2.68, 6.48, 7.28], [1.45, -0.07, 7.34], [6.5, 4.29, 7.28], [5.25, -2.26, 7.28], [3.97, -0.1, 7.34], [0.2, 2.1, 7.36], [6.5, -0.1, 7.34], [5.23, 2.06, 7.28], [2.72, 2.1, 7.35], [1.46, 4.28, 7.35], [0.18, 6.46, 7.34], [3.97, 4.27, 7.25], [3.94, 5.81, 9.19], [2.7, -0.79, 9.37], [0.2, 7.92, 9.37], [6.44, -3.02, 9.39], [5.24, -0.81, 9.37], [1.45, 1.38, 9.39], [0.2, 3.54, 9.39], [6.5, 1.34, 9.37], [3.98, 1.36, 9.38], [2.75, 3.57, 9.37], [1.45, 5.74, 9.38], [5.28, 3.48, 9.19], [4.38, 4.5, 10.99]]}, "notes_on_the_results": {"doubts": ["For the Cu interstitial, at the interface: in RPBE+D4, the program warns that its dispersion energy at its lowest form may not compare with other structures'.", "For the Cu interstitial, at the interface: in RPBE+D4, the program warns that its dispersion energy at its highest point along [-101] may not compare with other structures'.", "For the Cu interstitial, at the interface: in RPBE+D4, the program warns that its dispersion energy at its highest point along [1-21] may not compare with other structures'."]}, "run_times": ["r²SCAN+rVV10 stresses of the perfect crystal, for its lattice, in the DFT code (1 atoms): 5 s on 16 vCPUs (AMD EPYC).", "search for forms and paths on the learned potential PET-MAD, 2 runs (135 to 137 atoms): 424 to 5,001 s each on 16 vCPUs (AMD EPYC, Intel Xeon).", "r²SCAN+rVV10 relaxations of forms, paths and saddles in the DFT code, 43 runs (107 to 137 atoms): 37 to 5,377 s each on 8 vCPUs (AMD EPYC, Intel Xeon).", "search for forms and paths on the learned potential PET-MAD, 16 runs (107 to 137 atoms): 3 to 2,472 s each on 8 vCPUs (AMD EPYC, Intel Xeon).", "r²SCAN+rVV10 single point, with a search for lower electronic states, in the DFT code, 18 runs (135 to 137 atoms): 413 to 1,304 s each on 16 vCPUs (AMD EPYC, Intel Xeon, Intel Xeon 6975P-C).", "rev-vdW-DF2 stresses of the perfect crystal, for its lattice, in the DFT code (1 atoms): 6 s on 16 vCPUs (AMD EPYC).", "rev-vdW-DF2 single point, with a search for lower electronic states, in the DFT code, 8 runs (135 to 137 atoms): 260 to 525 s each on 16 vCPUs (AMD EPYC, Intel Xeon, Intel Xeon 6975P-C).", "RPBE+D4 stresses of the perfect crystal, for its lattice, in the DFT code (1 atoms): 6 s on 16 vCPUs (AMD EPYC).", "RPBE+D4 single point, with a search for lower electronic states, in the DFT code, 7 runs (135 to 137 atoms): 259 to 890 s each on 16 vCPUs (AMD EPYC, Intel Xeon).", "RPBE+D4 single point, with a search for lower electronic states, in the DFT code (137 atoms): 23 s on one H100.", "r²SCAN+rVV10 single point, with a search for lower electronic states, in the DFT code, 5 runs (107 to 136 atoms): 29 to 35 s each on one H200.", "rev-vdW-DF2 single point, with a search for lower electronic states, in the DFT code (136 atoms): 27 s on one H200.", "RPBE+D4 single point, with a search for lower electronic states, in the DFT code (136 atoms): 23 s on one H200.", "rev-vdW-DF2 single point, with a search for lower electronic states, in the DFT code, 5 runs (107 to 109 atoms): 412 to 473 s each on 8 vCPUs (AMD EPYC).", "RPBE+D4 single point, with a search for lower electronic states, in the DFT code, 5 runs (107 to 109 atoms): 356 to 383 s each on 8 vCPUs (AMD EPYC).", "r²SCAN+rVV10 single point, with a search for lower electronic states, in the DFT code (109 atoms): 39 s on one H100."]}